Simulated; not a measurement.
{"material": "Fm-3m Rh₂P(111) on P-6m2 InSe(0001)", "family": "metals on semiconductors and insulators", "design": {"substrate": "InSe P-6m2", "film": "Rh2P", "fit": 1}, "method": "One abrupt interface between two stoichiometric slabs in vacuum, at 0 K, with the film strained to the substrate. Indices are on the axes of each space group's standard setting. Each crystal was relaxed beforehand in r²SCAN+rVV10 in VASP. The learned potential PET-MAD ranked its faces and endings, and with D3 chose the arrangement, and but for magnetic metals and some other magnets set the film's thinning and inner displacements and each slab's far face, which DFT holds as they are. r²SCAN+rVV10 in our DFT code (PAW, 480 eV, dipole correction) relaxed up to 6 Å on each side of the interface, and the same atoms of each slab alone, for up to three pairs of endings. The values are those of the pair with the highest work of separation less the cost of its two cuts, which is the potential's less what the bare slabs gain in DFT. Band edges are those of the unstrained bulk crystals in HSE06, plus any spin–orbit shift from r²SCAN in VASP, lined up by the atoms' potentials in each slab's middle, and followed to the interface along any field there.", "check_against_measurements": {"summary": "The barriers were compared with published measurements on 249 pairs, whatever face was measured and with a pair's two barriers related by its measured gap, and were 0.45 eV off for electrons and 0.53 for holes (root mean square), with the largest misses on wide gaps. Their differences between two substrates under one metal beat predicting none, though for electrons only narrowly without the gaps of over 5 eV, but those between two metals on one substrate didn't: they were 0.44 eV off against 0.38, though 70% of those measured at 0.2 eV or more had the right sign. The works were compared with those of 62 pairs, mostly from liquid drops on ceramics or glass and then raised by 28% (the median by which the solid metals' calculated surface energies exceed their liquids' measured surface tensions), and were 0.76 J/m² too high on average, most of all on nitrides, SiC and diamond, and their differences were worse than predicting none (1.04 against 0.54 J/m²). The dipole is unchecked. Where two metals' barriers were calculated to differ by 0.65 eV or more, the measured difference was typically a third of that, so a ranking of metals is the calculation's, and may not hold in real contacts. The 25 electron barriers that were calculated at 0.6 eV or less, with 1.5 eV or more for holes, were 0.5 eV too low on average. About a fifth of the library was added after this comparison: most of its magnets, ordered alloys and semimetals, every crystal of over 24 atoms, and those with Pr, Nd or a noble gas. Eleven electron barriers with those metals, seven of them Cr's, were then 0.77 eV off, or 0.43 without Cr on BN, which was 2.2 eV too low. Three more were stopped unfinished.", "properties": {"electron barrier": {"bar": "missed, with an error in a change of substrate of 0.63 eV, against a bar of 0.40 and 1.31 for predicting no change", "least_change_taken_as_resolved": "0.65 eV"}, "hole barrier": {"bar": "missed, with an error in a change of substrate of 0.80 eV, against a bar of 0.40 and 1.71 for predicting no change", "least_change_taken_as_resolved": "0.8 eV"}}, "failed": {"a barrier's change between two metals on one substrate": "an error of 0.44 eV, against a bar of 0.40 and 0.38 for predicting no change", "work of separation": "an error in a change of 1.04 J/m², against a bar of 0.45 and 0.54 for predicting no change"}}, "known_limit": "Against measurements of liquid metals on crystals with a gap, this method's works of separation did worse than predicting no change. They are those of ideal, clean faces, and can be many times the measured ones, above all on diamond, SiC and nitrides.", "warnings": ["Nothing tests how far the two crystals would react in time, or whether this interface could be grown. Other faces, endings or oxygen contents can give very different values."], "caution": "Some of these results are doubtful; see the notes after them.", "substrate": {"formula": "InSe", "space_group": "P-6m2", "lattice_lengths_A": [4.026, 4.026, 16.891], "face": "(0001)", "cells_in_the_ending": 1, "outer_planes_before_relaxing": "Se, In at 1.3 Å", "on_the_relaxed_bare_face": "each element's outermost atom lies at a depth of 0.0 Å for Se and 1.3 Å for In", "hse06_gap_eV": 1.1, "r2scan_rvv10_gap_without_spin_orbit_coupling_eV": 0.79, "spin_orbit_coupling_included": true, "bare_ionisation_energy_eV": 5.66, "bare_electron_affinity_eV": 4.56}, "film": {"formula": "Rh2P", "space_group": "Fm-3m", "lattice_lengths_A": [5.498, 5.498, 5.498], "face": "(111)", "cells_in_the_ending": 1, "outer_planes_before_relaxing": "Rh, P at 0.8 Å, Rh at 1.6 Å", "on_the_relaxed_bare_face": "each element's outermost atom lies at a depth of 0.0 Å for Rh and 0.6 Å for P", "note": "The lattice lengths are the unstrained crystal's, and the bare levels the strained film's.", "bare_work_function_eV": 4.77}, "fit": "1 cell of Rh₂P(111) on 1 of InSe(0001), with [01-1] along [11-20], in 14.0 Å² and 28 atoms; the film is strained by +3.6% and +3.6% in the plane and −3.8% along its normal", "values": {"electron_barrier_eV": 0.01, "hole_barrier_eV": 1.09, "work_of_separation_J_per_m2": 1.02, "shortest_distance_across_A": 2.47, "interface_dipole_eV": 0.2}, "standard_errors": {"electron_barrier_eV": 0.2, "hole_barrier_eV": 0.2, "interface_dipole_eV": 0.2}, "definitions": {"electron_barrier_eV": "The substrate's conduction edge less the Fermi level.", "hole_barrier_eV": "The Fermi level less the substrate's valence edge.", "work_of_separation_J_per_m2": "The energy to part the interface into two relaxed slabs, with the film still strained.", "shortest_distance_across_A": "The shortest distance between an atom of the substrate and one of the film.", "interface_dipole_eV": "How far joining raises the film's levels against the substrate's, from where a common vacuum level puts them.", "standard_errors": "Rough allowances for tied endings, a field in a slab, charge in r²SCAN's bands or a semimetal's gap on the k-mesh. They aren't statistical, and leave out the method's own error."}, "search": ["the learned potential PET-MAD, with D3's dispersion, relaxed 32 placings, and has a work of separation of 1.23 J/m² for this one", "InSe ends, before relaxing and in one cell of its face, in Se, In at 1.3 Å", "Rh₂P ends, before relaxing and in one cell of its face, in Rh, P at 0.8 Å, Rh at 1.6 Å"], "other_endings": [], "bonding": "shortest distance across 2.47 Å (Rh–Se, the film's atom first); contacts within 1.17 times their covalent radii and 0.7 Å of both atoms' shortest: Rh–Se 7.1 per nm² at 2.47 Å", "structure": {"cell_A": [[4.026, 0.0, 0.0], [-2.013, 3.487, 0.0], [0.0, 0.0, 57.6]], "symbols": "Se In In Se Se In In Se Se In In Se Se In In Se Rh P Rh Rh P Rh Rh P Rh Rh P Rh", "substrate_atoms": 16, "positions_from_the_learned_potential_A": [[0.0, 0.01, 7.0], [0.0, 2.33, 8.27], [0.0, 2.32, 11.06], [0.0, 0.0, 12.33], [2.01, 1.16, 15.45], [0.0, 0.0, 16.72], [0.0, 0.0, 19.51], [2.01, 1.16, 20.77], [0.0, 0.0, 23.9], [0.0, 2.32, 25.16], [0.0, 2.32, 27.95], [0.0, 0.0, 29.22], [2.01, 1.16, 32.34], [4.02, 0.0, 33.6], [-1.99, 3.47, 36.41], [2.04, 1.14, 37.71], [-1.99, 3.48, 50.6], [0.02, 2.31, 49.97], [2.04, 1.15, 49.18], [0.02, 2.31, 47.64], [2.03, 1.15, 46.9], [-1.99, 3.48, 46.16], [2.04, 1.15, 44.6], [-1.99, 3.48, 43.87], [0.02, 2.31, 43.12], [-1.99, 3.47, 41.59], [0.02, 2.31, 40.8], [2.04, 1.15, 40.14]], "relaxed_positions_A": [[0.0, 0.01, 7.0], [0.0, 2.33, 8.27], [0.0, 2.32, 11.06], [0.0, 0.0, 12.33], [2.01, 1.16, 15.45], [0.0, 0.0, 16.72], [0.0, 0.0, 19.51], [2.01, 1.16, 20.77], [0.0, 0.0, 23.9], [0.0, 2.32, 25.16], [0.0, 2.32, 27.95], [0.0, 0.0, 29.22], [2.01, 1.16, 32.34], [4.03, -0.0, 33.6], [-1.99, 3.47, 36.39], [2.03, 1.15, 37.7], [-1.99, 3.48, 50.63], [0.02, 2.32, 50.0], [2.03, 1.15, 49.22], [0.02, 2.32, 47.68], [2.03, 1.15, 46.93], [-1.99, 3.48, 46.2], [2.03, 1.15, 44.64], [-1.99, 3.48, 43.9], [0.02, 2.31, 43.15], [-1.99, 3.47, 41.63], [0.02, 2.31, 40.84], [2.04, 1.15, 40.17]], "largest_force_eV_per_A": 0.033}, "notes_on_the_results": {"warnings": ["The Fermi level has reached r²SCAN's own conduction band, whose carriers hold it back, so the barriers are less sure. The edges are read just behind the relaxed atoms."]}, "run_times": ["structure search with the learned potential PET-MAD and D3 (28 atoms): 70 s on 16 vCPUs (AMD EPYC).", "r²SCAN+rVV10 potentials and edges of a bulk crystal in our DFT code (8 atoms): 7 s on 16 vCPUs (AMD EPYC).", "HSE06 band edges of a bulk crystal in our DFT code (8 atoms): 10 s on 16 vCPUs (AMD EPYC).", "r²SCAN+rVV10 relaxation of a slab in our DFT code, 3 runs (12 to 28 atoms): 25 to 135 s each on 16 vCPUs (Intel Xeon).", "r²SCAN+rVV10 single point of a slab in our DFT code, 3 runs (12 to 28 atoms): 26 to 137 s each on 16 vCPUs (Intel Xeon)."]}